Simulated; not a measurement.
{"formula": "Ti8NiAg3", "space_group": "P4/mmm", "property": "magnetic ground state among collinear orders", "method": {"name": "r²SCAN", "program": "dft", "known_error": "On metals of V to Ni other than oxides and halides in our tests, it told rightly whether a magnet has a net moment or is an antiferromagnet in 82 of 96, made strong magnets' net moments 14% too large on average, and gave moments to 13 of 22 that have no magnetic order. Its competing phases and elements may have used any of our builds. Put on one zero, their energies agreed within 0.13 meV per atom in nine of ten, but about one magnetic run in fifty ended in another state."}, "notes": ["The moments are spins alone, and a site's is that within a sphere whose radius is about 0.4 of its atom's shortest bond.", "A label such as Ti1 counts that element's sites, in the structure's order.", "Plain r²SCAN's moments in the antiferromagnetic metals that we tested were about right where the measured ones are large, but 1 to 2 μB too high where those are about 2 μB or less. Plain r²SCAN also gives moments, small or large, to many metals that have no magnetic order."], "caution": "Some of these results are doubtful; see the notes after them.", "structure": {"cell": {"a": 2.954, "c": 22.61}, "sites": [["Ti", "2g", 0, 0, 0.15], ["Ti", "2g", 0, 0, 0.3286], ["Ti", "2h", 0.5, 0.5, 0.0682], ["Ti", "2h", 0.5, 0.5, 0.4104], ["Ni", "1a", 0, 0, 0], ["Ag", "1b", 0, 0, 0.5], ["Ag", "2h", 0.5, 0.5, 0.2391]], "relaxed_in": "r²SCAN", "starting_structure": "a guess, made by putting other elements into another crystal's structure, and relaxing or resizing it with learned potentials"}, "values": {"magnetic_order": "antiferromagnetic", "kind_of_order_is_decided_in_this_method": false, "net_moment_μB_per_formula_unit": 0.0, "site_moments_μB": {"Ti1": [0.17, -0.17], "Ni": [0.28, -0.28]}, "list_of_orders": [{"order": "the ground state's order (spins opposed in all of the Ti1–Ti1 pairs at 2.95 Å and all at 15.83 Å)", "energy_meV_per_magnetic_atom": -3.3}, {"order": "spins opposed in all of the Ti1–Ti1 pairs at 2.95 Å and none at 15.83 Å", "energy_meV_per_magnetic_atom": -2.3}, {"order": "no moments", "energy_meV_per_magnetic_atom": 0}]}, "ground_state": {"method": "r²SCAN", "program": "dft", "energy_above_hull_meV_per_atom": 0}, "notes_on_the_results": {"notes": ["By their coarse meshes of k-points, the list's energies can be several meV off.", "The magnetic order is undecided, since the lowest states are too close to rank with confidence. The values are for one of them. Spins are opposed in all of the Ni–Ni pairs at 2.95 Å and in all of the Ti1–Ti1 pairs at 2.95 Å. Only some starts reach its moments, and DFT often gives such a metal moments that the real one lacks, so this one's may not be real.", "This is the lowest state found from nine collinear starts. The list's distances and energies, per magnetic atom, are from rougher runs with fewer k-points, on the structure relaxed from parallel spins. With the full k-points, and relaxed only where that promised a gain, this state lies 1.7 meV per magnetic atom below the state without moments. Relaxing this order promised next to no gain, so its structure is the one to which the parallel start relaxed. The atoms that count as magnetic here are 1/4 of the Ti and all of the Ni."]}}